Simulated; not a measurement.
{"material": "F-43m GaP(100) on R-3 BaSnF₆(10-10)", "family": "junctions of semiconductors and insulators", "design": {"substrate": "BaSnF6", "film": "GaP", "fit": 1}, "method": "One abrupt interface between two stoichiometric slabs in vacuum, at 0 K, with the film strained to the substrate. Indices are on the axes of each space group's standard setting. Each crystal was relaxed beforehand in r²SCAN+rVV10 in VASP. The learned potential PET-MAD ranked its faces and endings, and with D3 chose the arrangement, and but for magnetic metals and some other magnets set the film's thinning and inner displacements and each slab's far face, which DFT holds as they are. r²SCAN+rVV10 in our DFT code (PAW, 480 eV, dipole correction) relaxed up to 6 Å on each side of the interface, and the same atoms of each slab alone, for up to three pairs of endings. The values are those of the pair with the highest work of separation less the cost of its two cuts, which is the potential's less what the bare slabs gain in DFT. Band edges are those of the unstrained bulk crystals in HSE06, plus any spin–orbit shift from r²SCAN in VASP, lined up by the atoms' potentials in each slab's middle, and followed to the interface along any field there.", "check_against_measurements": {"summary": "The valence offsets were compared with published measurements on 103 pairs, whatever face was measured, and the conduction offsets on 40, many of them derived from measured gaps. They were 0.91 and 0.93 eV off (root mean square). Half of the valence offsets were within 0.38 eV, but 19 missed by over 1 eV, and the worst by 3.9 eV. Sorted afterwards, those with a face that is said to be made neutral by a partly filled plane, or with a warning of a field, did no better than predicting no change, and those with a gap of over 6 eV were about 1.2 eV off. The work and the dipole are unchecked. About a fifth of the library was added after this comparison: most of its magnets, ordered alloys and semimetals, every crystal of over 24 atoms, and those with Pr, Nd or a noble gas.", "properties": {"valence offset": {"bar": "missed, with a mean error in a change of 0.92 eV, against a bar of 0.35 and 1.76 for predicting no change", "least_change_taken_as_resolved": "0.95 eV"}, "conduction offset": {"bar": "missed, with a mean error in a change of 0.70 eV, against a bar of 0.35 and 1.42 for predicting no change", "least_change_taken_as_resolved": "0.95 eV"}}}, "known_limit": "Our DFT code often warns that a k-mesh, which is shifted off Γ, lacks the crystal's symmetry. For 107 bulk crystals with that warning, the HSE06 gaps were within 0.1 eV of VASP's. Its effect on the slabs is untested.", "warnings": ["Nothing tests how far the two crystals would react in time, or whether this interface could be grown. Other faces, endings or oxygen contents can give very different values."], "caution": "Some of these results are doubtful; see the notes after them.", "substrate": {"formula": "BaSnF6", "space_group": "R-3", "lattice_lengths_A": [7.32, 7.32, 7.318], "face": "(10-10)", "cells_in_the_ending": 1, "outer_planes_before_relaxing": "F, F at 0.4 Å, F at 1.1 Å, BaSn at 1.5 Å (the cut goes through a plane of F₂, and leaves it partly filled, with F)", "on_the_relaxed_bare_face": "each element's outermost atom lies at a depth of 0.0 Å for F, 1.4 Å for Sn and 1.6 Å for Ba", "hse06_gap_eV": 7.75, "r2scan_rvv10_gap_without_spin_orbit_coupling_eV": 6.27, "spin_orbit_coupling_included": true, "bare_ionisation_energy_eV": 11.16, "bare_electron_affinity_eV": 3.41}, "film": {"formula": "GaP", "space_group": "F-43m", "lattice_lengths_A": [5.434, 5.434, 5.434], "face": "(100)", "cells_in_the_ending": 2, "outer_planes_before_relaxing": "Ga, P₂ at 1.4 Å, Ga₂ at 2.7 Å", "on_the_relaxed_bare_face": "each element's outermost atom lies at a depth of 0.0 Å for Ga and 0.2 Å for P", "note": "The lattice lengths are the unstrained crystal's, and the bare levels the strained film's.", "hse06_gap_eV": 2.21, "r2scan_rvv10_gap_without_spin_orbit_coupling_eV": 1.79, "spin_orbit_coupling_included": true, "bare_ionisation_energy_eV": 5.01, "bare_electron_affinity_eV": 2.8}, "fit": "4 cells of GaP(100) on 1 of BaSnF₆(10-10), with [01-1] along [0001], in 53.6 Å² and 128 atoms; the film is strained by −4.8% and −4.8% in the plane and +4.3% along its normal", "values": {"valence_offset_eV": 6.66, "conduction_offset_eV": 1.12, "work_of_separation_J_per_m2": 0.36, "shortest_distance_across_A": 2.23, "interface_dipole_eV": 0.51, "alignment": "staggered (type II), with the lower conduction edge in BaSnF₆ and the higher valence edge in GaP"}, "standard_errors": {}, "definitions": {"valence_offset_eV": "The film's valence edge less the substrate's.", "conduction_offset_eV": "The film's conduction edge less the substrate's.", "work_of_separation_J_per_m2": "The energy to part the interface into two relaxed slabs, with the film still strained.", "shortest_distance_across_A": "The shortest distance between an atom of the substrate and one of the film.", "interface_dipole_eV": "How far joining raises the film's levels against the substrate's, from where a common vacuum level puts them."}, "search": ["the learned potential PET-MAD, with D3's dispersion, relaxed 32 placings of 2 pairs of endings, and has a work of separation of 0.55 J/m² for this one", "BaSnF₆ ends, before relaxing and in one cell of its face, in F, F at 0.4 Å, F at 1.1 Å, BaSn at 1.5 Å (the cut goes through a plane of F₂, and leaves it partly filled, with F)", "GaP(100) is made neutral by a partly filled outer plane, and ends, before relaxing and in 2 cells of its face, in Ga, P₂ at 1.4 Å, Ga₂ at 2.7 Å"], "other_endings": ["in the same DFT with GaP ending in P, Ga₂ at 1.4 Å, P₂ at 2.7 Å, which ranks 0.40 J/m² behind: valence offset +5.85 eV, conduction offset +0.31 eV, dipole +0.59 eV and work of separation 0.29 J/m², with a bare ionisation energy of 5.90 eV for GaP and Ga–F nearest across (its joined cell's furthest atom, of P, moved 1.33 Å; less sure, for states deep in a bare slab's gap and a rearranged joined cell)"], "bonding": "shortest distance across 2.23 Å (Ga–F, the film's atom first); contacts within 1.17 times their covalent radii and 0.7 Å of both atoms' shortest: P–Ba 1.9 per nm² at 3.76 Å", "structure": {"cell_A": [[7.318, 0.0, 0.0], [0.0, 7.32, 0.0], [0.0, 0.0, 53.76]], "symbols": "F F F Ba Sn F F F F F F Ba Sn F F F F F F Ba Sn F F F F F F Ba Sn F F F F F F Ba Sn F F F F F F Ba Sn F F F F F F Ba Sn F F F F F F Ba Sn F F F F F F Ba Sn F F F Ga P P Ga Ga P P Ga Ga P P Ga Ga P P Ga Ga P P Ga Ga P P Ga Ga P P Ga Ga P P Ga Ga P P Ga Ga P P Ga Ga P P Ga Ga P P Ga Ga P P Ga Ga P P Ga", "substrate_atoms": 72, "positions_from_the_learned_potential_A": [[4.75, 7.03, 7.2], [0.14, 1.07, 7.56], [0.07, 5.91, 8.28], [2.41, 7.28, 8.79], [6.12, 0.06, 8.58], [4.87, 1.55, 9.06], [7.18, 3.29, 9.38], [2.46, 4.73, 9.61], [4.92, 6.19, 9.68], [7.25, 0.45, 10.18], [2.41, 2.18, 10.26], [4.91, 3.66, 10.82], [1.2, 3.68, 10.74], [0.05, 5.21, 11.23], [2.44, 6.92, 11.45], [4.85, 1.09, 11.83], [0.04, 2.61, 11.95], [2.48, 4.05, 12.21], [4.88, 5.83, 12.54], [7.3, 0.03, 12.9], [3.65, 0.0, 12.96], [2.43, 1.5, 13.34], [4.87, 3.24, 13.57], [0.01, 4.75, 13.95], [2.43, 6.23, 14.05], [4.89, 0.42, 14.44], [0.01, 2.16, 14.67], [2.44, 3.66, 15.06], [6.1, 3.66, 15.06], [4.87, 5.16, 15.45], [7.31, 6.9, 15.68], [2.45, 1.09, 16.07], [4.87, 2.57, 16.17], [0.01, 4.08, 16.56], [2.45, 5.82, 16.79], [4.88, 0.0, 17.17], [1.22, 0.0, 17.17], [7.31, 1.5, 17.56], [2.43, 3.24, 17.79], [4.89, 4.75, 18.18], [7.31, 6.23, 18.28], [2.45, 0.42, 18.67], [4.89, 2.16, 18.9], [7.32, 3.66, 19.29], [3.66, 3.66, 19.29], [2.43, 5.16, 19.67], [4.87, 6.9, 19.91], [0.01, 1.09, 20.29], [2.43, 2.57, 20.39], [4.89, 4.08, 20.78], [0.01, 5.81, 21.08], [2.44, 7.32, 21.32], [6.1, 0.0, 21.38], [4.87, 1.49, 21.82], [7.29, 3.27, 22.18], [2.43, 4.72, 22.43], [4.91, 6.25, 22.56], [7.31, 0.43, 22.9], [2.41, 2.1, 23.19], [4.86, 3.68, 23.42], [1.27, 3.65, 23.62], [0.06, 5.14, 24.13], [2.48, 6.83, 24.19], [4.91, 1.12, 24.66], [0.03, 2.61, 24.8], [2.59, 4.05, 25.01], [4.9, 5.74, 25.36], [0.08, 0.08, 25.5], [3.69, 7.25, 25.68], [2.47, 1.38, 26.12], [2.34, 6.21, 26.82], [5.1, 0.32, 27.11], [0.05, 7.06, 46.56], [0.06, 1.89, 46.37], [3.72, 1.24, 46.37], [1.89, 1.57, 44.88], [5.54, 1.57, 44.88], [5.56, 7.06, 43.44], [5.53, 3.4, 43.44], [3.72, 3.4, 42.02], [0.06, 3.4, 42.04], [0.05, 1.57, 40.62], [3.71, 1.57, 40.62], [5.54, 5.23, 39.2], [5.54, 1.57, 39.2], [5.54, 7.06, 37.78], [5.54, 3.4, 37.78], [0.05, 7.06, 36.37], [0.05, 3.4, 36.37], [0.05, 1.57, 34.95], [3.71, 1.57, 34.95], [5.55, 5.22, 33.51], [5.56, 1.56, 33.52], [5.59, 7.06, 32.12], [5.6, 3.38, 32.11], [3.7, 3.41, 30.78], [3.7, 7.05, 30.75], [0.25, 1.56, 29.1], [3.25, 1.6, 29.38], [5.36, 1.44, 28.85], [3.71, 3.4, 46.56], [3.71, 5.55, 46.37], [0.06, 4.9, 46.37], [5.55, 5.23, 44.88], [1.89, 5.23, 44.88], [1.9, 3.4, 43.44], [1.87, 7.06, 43.44], [0.06, 7.06, 42.02], [3.72, 7.06, 42.04], [3.71, 5.23, 40.62], [0.05, 5.23, 40.62], [1.88, 1.57, 39.2], [1.88, 5.23, 39.2], [1.88, 3.4, 37.78], [1.88, 7.06, 37.78], [3.71, 3.4, 36.37], [3.71, 7.06, 36.37], [3.71, 5.23, 34.95], [0.05, 5.23, 34.95], [1.88, 1.58, 33.51], [1.87, 5.23, 33.54], [1.83, 3.43, 32.13], [1.84, 7.04, 32.13], [0.07, 7.04, 30.6], [0.06, 3.41, 30.56], [4.16, 5.2, 29.36], [7.19, 5.23, 29.07], [2.07, 5.33, 28.68]], "relaxed_positions_A": [[4.75, 7.03, 7.2], [0.14, 1.07, 7.56], [0.07, 5.91, 8.28], [2.41, 7.28, 8.79], [6.12, 0.06, 8.58], [4.87, 1.55, 9.06], [7.18, 3.29, 9.38], [2.46, 4.73, 9.61], [4.92, 6.19, 9.68], [7.25, 0.45, 10.18], [2.41, 2.18, 10.26], [4.91, 3.66, 10.82], [1.2, 3.68, 10.74], [0.05, 5.21, 11.23], [2.44, 6.92, 11.45], [4.85, 1.09, 11.83], [0.04, 2.61, 11.95], [2.48, 4.05, 12.21], [4.88, 5.83, 12.54], [7.3, 0.03, 12.9], [3.65, 0.0, 12.96], [2.43, 1.5, 13.34], [4.87, 3.24, 13.57], [0.01, 4.75, 13.95], [2.43, 6.23, 14.05], [4.89, 0.42, 14.44], [0.01, 2.16, 14.67], [2.44, 3.66, 15.06], [6.1, 3.66, 15.06], [4.87, 5.16, 15.45], [7.31, 6.9, 15.68], [2.45, 1.09, 16.07], [4.87, 2.57, 16.17], [0.01, 4.08, 16.56], [2.45, 5.82, 16.79], [4.88, 0.0, 17.17], [1.22, 0.0, 17.17], [7.31, 1.5, 17.56], [2.43, 3.24, 17.79], [4.89, 4.75, 18.18], [7.31, 6.23, 18.28], [2.45, 0.42, 18.67], [4.89, 2.16, 18.9], [7.32, 3.66, 19.29], [3.66, 3.66, 19.29], [2.43, 5.16, 19.67], [4.87, 6.9, 19.91], [0.01, 1.09, 20.29], [2.43, 2.57, 20.39], [4.89, 4.08, 20.78], [0.0, 5.82, 21.02], [2.44, 7.3, 21.42], [6.1, 0.0, 21.39], [4.87, 1.5, 21.79], [7.29, 3.28, 22.13], [2.4, 4.71, 22.39], [4.89, 6.23, 22.51], [7.32, 0.41, 22.9], [2.41, 2.12, 23.12], [4.87, 3.67, 23.5], [1.25, 3.65, 23.6], [0.05, 5.15, 24.09], [2.5, 6.84, 24.11], [4.89, 1.12, 24.58], [0.01, 2.59, 24.73], [2.58, 4.06, 24.96], [4.88, 5.76, 25.24], [0.07, 0.07, 25.61], [3.67, 7.27, 25.66], [2.44, 1.43, 25.95], [2.31, 6.27, 26.73], [5.1, 0.3, 27.03], [0.03, 7.06, 46.49], [0.04, 1.9, 46.3], [3.7, 1.25, 46.3], [1.87, 1.57, 44.81], [5.53, 1.57, 44.81], [5.54, 7.06, 43.37], [5.52, 3.4, 43.37], [3.7, 3.4, 41.95], [0.05, 3.4, 41.97], [0.04, 1.57, 40.55], [3.7, 1.57, 40.55], [5.53, 5.23, 39.13], [5.53, 1.57, 39.13], [5.53, 7.06, 37.71], [5.53, 3.4, 37.71], [0.04, 7.06, 36.3], [0.04, 3.4, 36.3], [0.04, 1.57, 34.88], [3.7, 1.57, 34.88], [5.54, 5.22, 33.45], [5.54, 1.56, 33.47], [5.55, 7.07, 32.04], [5.57, 3.38, 32.04], [3.69, 3.42, 30.7], [3.7, 7.05, 30.64], [0.29, 1.57, 29.05], [3.23, 1.61, 29.23], [5.39, 1.54, 28.86], [3.69, 3.4, 46.49], [3.7, 5.56, 46.3], [0.04, 4.91, 46.3], [5.53, 5.23, 44.81], [1.87, 5.23, 44.81], [1.89, 3.4, 43.37], [1.86, 7.06, 43.37], [0.04, 7.06, 41.95], [3.7, 7.06, 41.97], [3.7, 5.23, 40.55], [0.04, 5.23, 40.55], [1.87, 1.57, 39.13], [1.87, 5.23, 39.13], [1.87, 3.4, 37.71], [1.87, 7.06, 37.71], [3.7, 3.4, 36.3], [3.7, 7.06, 36.3], [3.7, 5.23, 34.88], [0.04, 5.23, 34.88], [1.86, 1.58, 33.45], [1.86, 5.25, 33.48], [1.83, 3.44, 32.05], [1.85, 7.05, 32.04], [0.05, 7.05, 30.56], [0.05, 3.42, 30.54], [4.15, 5.19, 29.2], [7.12, 5.24, 29.02], [2.01, 5.26, 28.74]], "largest_force_eV_per_A": 0.079}, "notes_on_the_results": {"warnings": ["BaSnF₆'s bare levels, and so the dipole, are those of its partly filled plane, and may be far from a real surface's. So may the line-up, where the crystals hardly bond.", "GaP's bare levels, and so the dipole, are those of its partly filled plane, and may be far from a real surface's. So may the line-up, where the crystals hardly bond."]}, "run_times": ["structure search with the learned potential PET-MAD and D3 (128 atoms): 326 s on 16 vCPUs (AMD EPYC).", "r²SCAN+rVV10 potentials and edges of a bulk crystal in our DFT code, 2 runs (2 to 8 atoms): 3 to 6 s each on 16 vCPUs (AMD EPYC).", "HSE06 band edges of a bulk crystal in our DFT code, 2 runs (2 to 8 atoms): 8 s each on 16 vCPUs (AMD EPYC, Intel Xeon).", "r²SCAN+rVV10 relaxation of a slab in our DFT code, 5 runs (56 to 128 atoms): 44 to 331 s each on 16 vCPUs (Intel Xeon).", "r²SCAN+rVV10 single point of a slab in our DFT code, 5 runs (56 to 128 atoms): 40 to 243 s each on 16 vCPUs (AMD EPYC, Intel Xeon)."]}